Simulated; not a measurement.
{"formula": "Nb2NiS5", "space_group": "C2/m", "property": "magnetic ground state among collinear orders", "method": {"name": "r²SCAN", "program": "dft", "known_error": "On metals of V to Ni other than oxides and halides in our tests, it told rightly whether a magnet has a net moment or is an antiferromagnet in 82 of 96, made strong magnets' net moments 14% too large on average, and gave moments to 13 of 22 that have no magnetic order. Its competing phases and elements may have used any of our builds. Put on one zero, their energies agreed within 0.13 meV per atom in nine of ten, but about one magnetic run in fifty ended in another state."}, "notes": ["The moments are spins alone, and a site's is that within a sphere whose radius is about 0.4 of its atom's shortest bond.", "A label such as Ni2 counts that element's sites, in the structure's order.", "Plain r²SCAN's moments in the antiferromagnetic metals that we tested were about right where the measured ones are large, but 1 to 2 μB too high where those are about 2 μB or less. Plain r²SCAN also gives moments, small or large, to many metals that have no magnetic order.", "Without a U, r²SCAN can turn an insulating sulfide or selenide with moments into a metal, as r²SCAN did GaV₄S₈ in our tests, though most such metals had no gap in HSE06 either."], "caution": "Some of these results are doubtful; see the notes after them.", "values": {"magnetic_order": "antiferromagnetic", "kind_of_order_is_decided_in_this_method": false, "net_moment_μB_per_formula_unit": 0.0, "site_moments_μB": {"Ni2": [0.65, -0.65]}, "list_of_orders": [{"order": "the ground state's order (spins opposed in all of the Ni2–Ni2 pairs at 3.29 Å, half at 6.29 Å and half at 14.92 Å)", "energy_meV_per_magnetic_atom": -2.9}, {"order": "parallel spins on Ni2", "energy_meV_per_magnetic_atom": 0}, {"order": "spins opposed in none of the Ni2–Ni2 pairs at 3.29 Å, none at 6.29 Å and all at 14.92 Å", "energy_meV_per_magnetic_atom": 2.1}, {"order": "spins opposed in none of the Ni2–Ni2 pairs at 3.29 Å, all at 6.29 Å and all at 14.92 Å", "energy_meV_per_magnetic_atom": 4.4}]}, "structure": {"cell": {"a": 12.15, "b": 3.293, "c": 15.049, "beta": 104}, "sites": [["Ni", "2a", 0, 0, 0], ["Ni", "2c", 0, 0, 0.5], ["Nb", "4i", 0.1469, 0, 0.3752], ["Nb", "4i", 0.4284, 0, 0.8236], ["S", "4i", 0.0781, 0, 0.8834], ["S", "4i", 0.1662, 0, 0.0983], ["S", "4i", 0.2531, 0, 0.7004], ["S", "4i", 0.3603, 0, 0.4925], ["S", "4i", 0.495, 0, 0.313]], "relaxed_in": "r²SCAN", "starting_structure": "a guess, made by putting other elements into another crystal's structure, and relaxing or resizing it with learned potentials"}, "ground_state": {"method": "r²SCAN", "program": "dft", "energy_above_hull_meV_per_atom": 45}, "notes_on_the_results": {"notes": ["By their coarse meshes of k-points, the list's energies can be several meV off.", "Another structure of this formula, one built by analogy with a form of Ta₂NiS₅, in space group Cmcm, lies 20 meV per atom below the crystal.", "The magnetic order is undecided, since the lowest states are too close to rank with confidence. The values are for one of them. Spins are opposed in all of the Ni2–Ni2 pairs at 3.29 Å. The spins form alternating (110) layers, 3.2 Å apart.", "This is the lowest state found from nine collinear starts. The list's distances and energies, per magnetic atom, are from rougher runs with fewer k-points, on the structure relaxed from parallel spins. With the two compared states relaxed and with the full k-points, this state lies 3.3 meV per magnetic atom below the state whose large Ni spins are parallel. The list leaves out further states, from +6.1 up. The atoms that count as magnetic here are half of the Ni."]}}